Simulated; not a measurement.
{"material": "P-4m2 AlGaAs₂(100) [zincblende (110)] on Fdd2 Au₂O₃(110)", "family": "junctions of semiconductors and insulators", "design": {"substrate": "Au2O3", "film": "AlGaAs2", "fit": 1}, "method": "One abrupt interface between two stoichiometric slabs in vacuum, at 0 K, with the film strained to the substrate. Indices are on the axes of each space group's standard setting. Each crystal was relaxed beforehand in r²SCAN+rVV10 in VASP. The learned potential PET-MAD ranked its faces and endings, and with D3 chose the arrangement, and but for magnetic metals and some other magnets set the film's thinning and inner displacements and each slab's far face, which DFT holds as they are. r²SCAN+rVV10 in our DFT code (PAW, 480 eV, dipole correction) relaxed up to 6 Å on each side of the interface, and the same atoms of each slab alone, for up to three pairs of endings. The values are those of the pair with the highest work of separation less the cost of its two cuts, which is the potential's less what the bare slabs gain in DFT. That pair's bare substrate is then looked up in a table, made once beforehand, of the slabs that this library's calculations relaxed for the same cut of that face. The lowest in the same cell and on the same k-mesh is taken, unless one on another mesh, or in a smaller cell that tiles this one, is clearly lower. Any with more paired anions is passed over. The table's slab is run as it stands, in this cell and on this k-mesh, and here it's 0.44 J/m² lower than the search's own. So the work of separation, the substrate's bare levels and the dipole are that slab's. The bare film is the search's own, and may not be its lowest. The field that carries the joined cell's band edges to the interface is still fitted with the search's own slab. Band edges are those of the unstrained bulk crystals in HSE06, plus any spin–orbit shift, lined up by the atoms' potentials in each slab's middle, and followed to the interface along any field there. The spin–orbit shifts of Au₂O₃ and AlGaAs₂ are from r²SCAN in VASP.", "check_against_measurements": {"summary": "The valence offsets were compared with published measurements on 103 pairs, whatever face was measured, and the conduction offsets on 40, many of them derived from measured gaps. They were 0.91 and 0.93 eV off (root mean square). Half of the valence offsets were within 0.38 eV, but 19 missed by over 1 eV, and the worst by 3.9 eV. Sorted afterwards, those with a face that is said to be made neutral by a partly filled plane, or with a warning of a field, did no better than predicting no change, and those with a gap of over 6 eV were about 1.2 eV off. The work and the dipole are unchecked. About a fifth of the library was added after this comparison: most of its magnets, ordered alloys and semimetals, every crystal of over 24 atoms, and those with Pr, Nd or a noble gas.", "properties": {"valence offset": {"bar": "missed, with a mean error in a change of 0.92 eV, against a bar of 0.35 and 1.76 for predicting no change", "least_change_taken_as_resolved": "0.95 eV"}, "conduction offset": {"bar": "missed, with a mean error in a change of 0.70 eV, against a bar of 0.35 and 1.42 for predicting no change", "least_change_taken_as_resolved": "0.95 eV"}}}, "known_limit": "Our DFT code often warns that a k-mesh, which is shifted off Γ, lacks the crystal's symmetry. For 107 bulk crystals with that warning, the HSE06 gaps were within 0.1 eV of VASP's. Its effect on the slabs is untested.", "warnings": ["Under this face, AlGaAs₂'s ordered cell has planes with unlike shares of Ga and Al, where a random alloy's are alike. So its bare levels and the values belong to this ordering and ending, and needn't be the alloy's.", "AlGaAs₂ is a small ordered cell, which stands for a crystal whose mixed atoms are usually disordered. Its gap and band edges may differ from a random one's by a few tenths of an eV.", "Nothing tests how far the two crystals would react in time, or whether this interface could be grown. Other faces, endings or oxygen contents can give very different values."], "caution": "Some of these results are doubtful; see the notes after them.", "substrate": {"formula": "Au2O3", "space_group": "Fdd2", "lattice_lengths_A": [10.542, 12.862, 3.847], "face": "(110)", "cells_in_the_ending": 1, "outer_planes_before_relaxing": "O, Au at 0.7 Å, AuO₂ at 1.4 Å, AuO₂ at 2.7 Å (the cut goes through a plane of O₂, and leaves it partly filled, with O)", "on_the_relaxed_bare_face": "each element's outermost atom lies at a depth of 0.0 Å for O and 0.4 Å for Au", "hse06_gap_eV": 2.47, "r2scan_rvv10_gap_without_spin_orbit_coupling_eV": 1.28, "spin_orbit_coupling_included": true, "bare_ionisation_energy_eV": 7.62, "bare_electron_affinity_eV": 5.15}, "film": {"formula": "AlGaAs2", "space_group": "P-4m2", "lattice_lengths_A": [3.996, 3.996, 5.672], "face": "(100)", "cells_in_the_ending": 1, "outer_planes_before_relaxing": "AlAs, GaAs at 2.0 Å", "on_the_relaxed_bare_face": "each element's outermost atom lies at a depth of 0.0 Å for As, 0.7 Å for Al and 2.2 Å for Ga", "note": "The lattice lengths are the unstrained crystal's, and the bare levels the strained film's.", "hse06_gap_eV": 1.75, "r2scan_rvv10_gap_without_spin_orbit_coupling_eV": 1.46, "spin_orbit_coupling_included": true, "bare_ionisation_energy_eV": 5.28, "bare_electron_affinity_eV": 3.53}, "fit": "3 cells of AlGaAs₂(100) on 2 of Au₂O₃(110), with [010] along [001], in 64.0 Å² and 192 atoms; the film is strained by −2.3% and −3.7% in the plane and +1.8% along its normal", "values": {"valence_offset_eV": 0.83, "conduction_offset_eV": 0.11, "work_of_separation_J_per_m2": 3.2, "shortest_distance_across_A": 1.71, "interface_dipole_eV": -1.51, "alignment": "between types I and II, as the two conduction edges are nearly level"}, "standard_errors": {}, "definitions": {"valence_offset_eV": "The film's valence edge less the substrate's.", "conduction_offset_eV": "The film's conduction edge less the substrate's.", "work_of_separation_J_per_m2": "The energy to part the interface into two relaxed slabs, with the film still strained.", "shortest_distance_across_A": "The shortest distance between an atom of the substrate and one of the film.", "interface_dipole_eV": "How far joining raises the film's levels against the substrate's, from where a common vacuum level puts them."}, "search": ["the learned potential PET-MAD, with D3's dispersion, relaxed 32 placings of 2 pairs of endings, and has a work of separation of 3.47 J/m² for this one, against its own bare slabs", "Au₂O₃ ends, before relaxing and in one cell of its face, in O, Au at 0.7 Å, AuO₂ at 1.4 Å, AuO₂ at 2.7 Å (the cut goes through a plane of O₂, and leaves it partly filled, with O)", "AlGaAs₂ ends, before relaxing and in one cell of its face, in AlAs, GaAs at 2.0 Å", "AlGaAs₂'s indices are on its ordered cell's axes, and its (100) is the (110) face of its parent zincblende"], "other_endings": ["with AlGaAs₂ ending in GaAs, AlAs at 2.0 Å, the search's own cells rank 0.79 J/m² behind in the same DFT, and that pair was taken no further"], "bonding": "shortest distance across 1.71 Å (Al–O, the film's atom first); contacts within 1.17 times their covalent radii and 0.7 Å of both atoms' shortest: Al–O 6.3 per nm² at 1.71–2.01 Å, As–O 6.3 per nm² at 1.87–2.08 Å, As–Au 4.7 per nm² at 2.36–2.54 Å, Al–Au 6.3 per nm² at 2.45–2.71 Å", "structure": {"cell_A": [[3.847, 0.0, 0.0], [0.0, 16.63, 0.0], [0.0, 0.0, 61.44]], "symbols": "O Au O Au O O Au O Au O O Au O Au O O Au O Au O O Au O Au O O Au O Au O O Au O Au O O Au O Au O O Au O Au O O Au O Au O O Au O Au O O Au O Au O O Au O Au O O Au O Au O O Au O Au O O Au O Au O O Au O Au O O Au O Au O O Au O Au O O Au O Au O O Au O Au O O Au O Au O O Au O Au O O Au O Au O Ga As Al As Ga As Al As Ga As Al As Ga As Al As Ga As Al As Ga As Al As Ga As Al As Ga As Al As Ga As Al As Ga As Al As Ga As Al As Ga As Al As Ga As Al As Ga As Al As Ga As Al As Ga As Al As Ga As Al As Ga As Al As", "substrate_atoms": 120, "positions_from_the_learned_potential_A": [[0.17, 3.61, 6.71], [0.32, 5.36, 7.61], [3.36, 1.01, 7.85], [2.75, 2.86, 8.03], [2.24, 5.01, 8.08], [0.48, 6.81, 9.1], [0.86, 0.48, 9.22], [1.38, 2.39, 9.48], [1.89, 5.62, 10.03], [2.16, 0.02, 10.66], [3.13, 4.24, 10.67], [1.9, 2.88, 11.39], [1.44, 6.02, 11.94], [0.94, 7.96, 12.15], [0.48, 1.62, 12.21], [2.41, 3.5, 13.25], [2.86, 5.48, 13.31], [3.37, 7.42, 13.55], [3.83, 2.24, 14.06], [0.26, 5.05, 14.77], [1.22, 0.89, 14.77], [3.83, 7.87, 15.48], [3.37, 2.68, 15.99], [2.86, 4.62, 16.23], [2.41, 6.6, 16.29], [0.48, 0.16, 17.33], [0.94, 2.14, 17.39], [1.44, 4.08, 17.63], [1.9, 7.21, 18.14], [2.18, 1.71, 18.85], [3.15, 5.87, 18.85], [1.9, 4.52, 19.56], [1.44, 7.66, 20.07], [0.94, 1.28, 20.3], [0.48, 3.26, 20.36], [2.41, 5.14, 21.41], [2.86, 7.12, 21.47], [3.37, 0.74, 21.7], [3.83, 3.87, 22.21], [0.26, 6.68, 22.92], [1.22, 2.53, 22.92], [3.83, 1.18, 23.63], [3.37, 4.32, 24.14], [2.86, 6.25, 24.38], [2.41, 8.23, 24.44], [0.47, 1.79, 25.49], [0.93, 3.76, 25.54], [1.44, 5.69, 25.74], [1.93, 0.55, 26.27], [2.22, 3.31, 26.95], [3.2, 7.49, 26.99], [1.96, 6.12, 27.64], [1.56, 0.98, 28.2], [1.19, 2.89, 28.55], [0.6, 4.8, 28.51], [2.45, 6.66, 29.45], [3.35, 0.33, 29.59], [0.1, 2.23, 30.27], [0.1, 5.67, 30.31], [1.38, 4.56, 31.36], [0.17, 11.93, 6.71], [0.32, 13.68, 7.61], [3.36, 9.33, 7.85], [2.75, 11.18, 8.03], [2.24, 13.33, 8.08], [0.48, 15.13, 9.1], [0.86, 8.8, 9.22], [1.38, 10.7, 9.48], [1.89, 13.93, 10.03], [2.16, 8.34, 10.66], [3.13, 12.55, 10.67], [1.9, 11.19, 11.39], [1.44, 14.34, 11.94], [0.94, 16.27, 12.15], [0.48, 9.94, 12.21], [2.41, 11.82, 13.25], [2.86, 13.8, 13.31], [3.37, 15.73, 13.55], [3.83, 10.55, 14.06], [0.26, 13.37, 14.77], [1.22, 9.21, 14.77], [3.83, 16.18, 15.48], [3.37, 11.0, 15.99], [2.86, 12.93, 16.23], [2.41, 14.91, 16.29], [0.48, 8.48, 17.33], [0.94, 10.46, 17.39], [1.44, 12.39, 17.63], [1.9, 15.52, 18.14], [2.18, 10.02, 18.85], [3.15, 14.18, 18.85], [1.9, 12.84, 19.56], [1.44, 15.97, 20.07], [0.94, 9.59, 20.3], [0.48, 11.57, 20.36], [2.41, 13.45, 21.41], [2.86, 15.43, 21.47], [3.37, 9.05, 21.7], [3.83, 12.18, 22.21], [0.26, 15.0, 22.92], [1.22, 10.84, 22.92], [3.83, 9.5, 23.63], [3.37, 12.63, 24.14], [2.86, 14.56, 24.38], [2.41, 16.54, 24.44], [0.5, 10.1, 25.49], [0.92, 12.07, 25.56], [1.46, 14.0, 25.77], [1.96, 8.87, 26.35], [2.24, 11.61, 26.93], [3.28, 15.9, 26.87], [2.16, 14.46, 27.61], [1.64, 9.39, 28.36], [1.38, 11.37, 28.66], [0.95, 13.28, 28.71], [2.83, 15.04, 29.35], [2.82, 8.77, 30.03], [0.86, 11.13, 30.74], [1.1, 14.87, 30.65], [2.83, 12.56, 31.91], [0.5, 9.06, 53.99], [2.42, 4.7, 54.73], [2.43, 5.84, 52.54], [0.5, 7.28, 52.39], [0.5, 8.65, 50.36], [2.43, 4.55, 50.43], [2.42, 5.85, 48.36], [0.5, 7.27, 48.36], [0.5, 8.62, 46.33], [2.42, 4.52, 46.33], [2.42, 5.85, 44.3], [0.5, 7.27, 44.3], [0.5, 8.62, 42.26], [2.42, 4.52, 42.26], [2.42, 5.85, 40.23], [0.5, 7.27, 40.23], [0.5, 8.62, 38.19], [2.42, 4.52, 38.19], [2.42, 5.89, 36.22], [0.5, 7.3, 36.16], [0.45, 8.73, 34.2], [2.46, 4.58, 34.24], [2.02, 5.87, 32.27], [3.72, 7.54, 31.97], [0.5, 3.51, 53.99], [2.42, 15.79, 54.73], [2.43, 0.29, 52.54], [0.5, 1.73, 52.39], [0.5, 3.1, 50.36], [2.43, 15.64, 50.43], [2.42, 0.31, 48.36], [0.5, 1.73, 48.36], [0.5, 3.08, 46.33], [2.42, 15.61, 46.33], [2.42, 0.31, 44.3], [0.5, 1.73, 44.3], [0.5, 3.08, 42.26], [2.42, 15.61, 42.26], [2.42, 0.31, 40.23], [0.5, 1.73, 40.23], [0.5, 3.08, 38.19], [2.42, 15.61, 38.19], [2.44, 0.38, 36.19], [0.52, 1.8, 36.1], [0.54, 3.18, 33.98], [2.48, 15.66, 34.16], [2.33, 0.09, 31.9], [0.45, 1.68, 32.01], [0.5, 14.6, 53.99], [2.42, 10.24, 54.73], [2.43, 11.38, 52.54], [0.5, 12.82, 52.39], [0.5, 14.19, 50.36], [2.43, 10.1, 50.43], [2.42, 11.39, 48.36], [0.5, 12.82, 48.36], [0.5, 14.17, 46.33], [2.42, 10.07, 46.33], [2.42, 11.39, 44.3], [0.5, 12.82, 44.3], [0.5, 14.17, 42.26], [2.42, 10.07, 42.26], [2.42, 11.39, 40.23], [0.5, 12.82, 40.23], [0.5, 14.17, 38.19], [2.42, 10.07, 38.19], [2.41, 11.28, 36.04], [0.49, 12.72, 36.25], [0.57, 14.25, 34.45], [2.37, 10.11, 33.85], [2.74, 10.95, 31.14], [0.62, 13.24, 32.24]], "relaxed_positions_A": [[0.17, 3.61, 6.71], [0.32, 5.36, 7.61], [3.36, 1.01, 7.85], [2.75, 2.86, 8.03], [2.24, 5.01, 8.08], [0.48, 6.81, 9.1], [0.86, 0.48, 9.22], [1.38, 2.39, 9.48], [1.89, 5.62, 10.03], [2.16, 0.02, 10.66], [3.13, 4.24, 10.67], [1.9, 2.88, 11.39], [1.44, 6.02, 11.94], [0.94, 7.96, 12.15], [0.48, 1.62, 12.21], [2.41, 3.5, 13.25], [2.86, 5.48, 13.31], [3.37, 7.42, 13.55], [3.83, 2.24, 14.06], [0.26, 5.05, 14.77], [1.22, 0.89, 14.77], [3.83, 7.87, 15.48], [3.37, 2.68, 15.99], [2.86, 4.62, 16.23], [2.41, 6.6, 16.29], [0.48, 0.16, 17.33], [0.94, 2.14, 17.39], [1.44, 4.08, 17.63], [1.9, 7.21, 18.14], [2.18, 1.71, 18.85], [3.15, 5.87, 18.85], [1.9, 4.52, 19.56], [1.44, 7.66, 20.07], [0.94, 1.28, 20.3], [0.48, 3.26, 20.36], [2.41, 5.14, 21.41], [2.86, 7.12, 21.47], [3.37, 0.74, 21.7], [3.83, 3.87, 22.21], [0.26, 6.68, 22.92], [1.22, 2.53, 22.92], [3.83, 1.18, 23.63], [3.37, 4.32, 24.14], [2.86, 6.25, 24.38], [2.41, 8.23, 24.44], [0.46, 1.81, 25.48], [0.92, 3.78, 25.54], [1.45, 5.7, 25.76], [1.89, 0.57, 26.26], [2.2, 3.36, 26.96], [3.2, 7.53, 26.96], [1.99, 6.15, 27.64], [1.51, 1.02, 28.18], [1.2, 2.92, 28.57], [0.7, 4.85, 28.6], [2.46, 6.78, 29.43], [3.23, 0.36, 29.51], [0.2, 2.19, 30.3], [0.14, 5.89, 30.34], [1.1, 4.74, 31.68], [0.17, 11.93, 6.71], [0.32, 13.68, 7.61], [3.36, 9.33, 7.85], [2.75, 11.18, 8.03], [2.24, 13.33, 8.08], [0.48, 15.13, 9.1], [0.86, 8.8, 9.22], [1.38, 10.7, 9.48], [1.89, 13.93, 10.03], [2.16, 8.34, 10.66], [3.13, 12.55, 10.67], [1.9, 11.19, 11.39], [1.44, 14.34, 11.94], [0.94, 16.27, 12.15], [0.48, 9.94, 12.21], [2.41, 11.82, 13.25], [2.86, 13.8, 13.31], [3.37, 15.73, 13.55], [3.83, 10.55, 14.06], [0.26, 13.37, 14.77], [1.22, 9.21, 14.77], [3.83, 16.18, 15.48], [3.37, 11.0, 15.99], [2.86, 12.93, 16.23], [2.41, 14.91, 16.29], [0.48, 8.48, 17.33], [0.94, 10.46, 17.39], [1.44, 12.39, 17.63], [1.9, 15.52, 18.14], [2.18, 10.02, 18.85], [3.15, 14.18, 18.85], [1.9, 12.84, 19.56], [1.44, 15.97, 20.07], [0.94, 9.59, 20.3], [0.48, 11.57, 20.36], [2.41, 13.45, 21.41], [2.86, 15.43, 21.47], [3.37, 9.05, 21.7], [3.83, 12.18, 22.21], [0.26, 15.0, 22.92], [1.22, 10.84, 22.92], [3.83, 9.5, 23.63], [3.37, 12.63, 24.14], [2.86, 14.56, 24.38], [2.41, 16.54, 24.44], [0.48, 10.11, 25.49], [0.93, 12.08, 25.53], [1.45, 14.0, 25.76], [1.94, 8.87, 26.33], [2.23, 11.61, 26.9], [3.18, 15.89, 26.93], [1.99, 14.49, 27.64], [1.53, 9.4, 28.33], [1.24, 11.38, 28.57], [0.78, 13.26, 28.65], [2.51, 15.09, 29.41], [2.56, 8.88, 30.08], [0.7, 11.36, 31.2], [0.69, 15.08, 30.75], [2.64, 12.67, 31.84], [0.68, 8.9, 53.98], [2.61, 4.54, 54.72], [2.61, 5.68, 52.53], [0.69, 7.12, 52.38], [0.69, 8.49, 50.36], [2.61, 4.39, 50.42], [2.61, 5.69, 48.36], [0.69, 7.12, 48.36], [0.68, 8.47, 46.32], [2.61, 4.36, 46.32], [2.61, 5.69, 44.29], [0.69, 7.12, 44.29], [0.68, 8.47, 42.25], [2.61, 4.36, 42.25], [2.61, 5.69, 40.22], [0.69, 7.12, 40.22], [0.68, 8.47, 38.19], [2.61, 4.36, 38.19], [2.62, 5.78, 36.2], [0.69, 7.22, 36.07], [0.61, 8.64, 34.05], [2.81, 4.29, 34.34], [2.58, 5.35, 32.26], [3.34, 7.66, 32.04], [0.68, 3.36, 53.98], [2.61, 15.63, 54.72], [2.61, 0.13, 52.53], [0.69, 1.57, 52.38], [0.69, 2.94, 50.36], [2.61, 15.48, 50.42], [2.61, 0.15, 48.36], [0.69, 1.57, 48.36], [0.68, 2.92, 46.32], [2.61, 15.45, 46.32], [2.61, 0.15, 44.29], [0.69, 1.57, 44.29], [0.68, 2.92, 42.25], [2.61, 15.45, 42.25], [2.61, 0.15, 40.22], [0.69, 1.57, 40.22], [0.68, 2.92, 38.19], [2.61, 15.45, 38.19], [2.64, 0.15, 36.15], [0.72, 1.57, 36.12], [0.88, 2.91, 34.04], [2.58, 15.41, 34.13], [2.68, -0.12, 31.9], [0.74, 1.5, 31.99], [0.68, 14.44, 53.98], [2.61, 10.09, 54.72], [2.61, 11.22, 52.53], [0.69, 12.66, 52.38], [0.69, 14.03, 50.36], [2.61, 9.94, 50.42], [2.61, 11.23, 48.36], [0.69, 12.66, 48.36], [0.68, 14.01, 46.32], [2.61, 9.91, 46.32], [2.61, 11.23, 44.29], [0.69, 12.66, 44.29], [0.68, 14.01, 42.25], [2.61, 9.91, 42.25], [2.61, 11.23, 40.22], [0.69, 12.66, 40.22], [0.68, 14.01, 38.19], [2.61, 9.91, 38.19], [2.56, 11.17, 36.1], [0.64, 12.59, 36.24], [0.67, 13.98, 34.32], [2.51, 10.11, 33.9], [2.6, 10.94, 31.42], [0.6, 13.08, 32.0]], "largest_force_eV_per_A": 0.064}, "notes_on_the_results": {"warnings": ["Alone, the slab of Au₂O₃ has states deep in its gap, as a face that isn't fully reconstructed does. Its bare levels, the dipole and the work may therefore be far from a real surface's, and so may the line-up where the crystals hardly bond.", "The joined cell has rearranged, moving an atom of O in Au₂O₃ by 1.9 Å and an atom of As in AlGaAs₂ by 1.3 Å, and another search could end elsewhere.", "The crystals have begun to react or mix, and the values include that. These atoms have lost at least half of their shortest bonds to their own crystal, and are bonded to the other: 1 O of Au₂O₃ (from Au to As) and 1 O of Au₂O₃ (from Au to Al).", "Alone, the slab of Au₂O₃ has rearranged, moving an atom of O by 3.1 Å. Its bare levels are that slab's, and the work is measured against it.", "The method joins the film to the table's slab again only where under 0.5 J/m² of work is left, so this joined cell is the search's own, and may not be the lowest. A lower one would have a higher work, and could have another line-up and dipole.", "The comparison with measurements had each search's own bare slabs and joined cell, so it doesn't test a work that is found this way."]}, "run_times": ["structure search with the learned potential PET-MAD and D3 (192 atoms): 782 s on 16 vCPUs (AMD EPYC).", "r²SCAN+rVV10 potentials and edges of a bulk crystal in our DFT code, 2 runs (4 to 10 atoms): 7 to 10 s each on 16 vCPUs (AMD EPYC, Intel Xeon).", "HSE06 band edges of a bulk crystal in our DFT code, 2 runs (4 to 10 atoms): 9 to 13 s each on 16 vCPUs (AMD EPYC).", "r²SCAN+rVV10 relaxation of a slab in our DFT code, 5 runs (72 to 192 atoms): 73 to 1,858 s each on 16 vCPUs (AMD EPYC).", "r²SCAN+rVV10 single point of a slab in our DFT code, 5 runs (72 to 192 atoms): 60 to 555 s each on 16 vCPUs (AMD EPYC).", "r²SCAN+rVV10 single point of the table's slab in our DFT code (120 atoms): 126 s on 16 vCPUs (Intel Xeon).", "HSE06 band edges of Au₂O₃, at listed points and over the zone, in our DFT code (10 atoms): 18 s on 16 vCPUs (AMD EPYC).", "HSE06 band edges of AlGaAs₂, at listed points and over the zone, in our DFT code (4 atoms): 11 s on 16 vCPUs (AMD EPYC)."]}